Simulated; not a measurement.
{"property": "nucleation of a metal on a surface: a small cluster", "metal": "Nb", "atoms": 3, "substrate": "bare InP(110)", "series": ["Nb clusters on bare InP(110), by the number of atoms", "Clusters of 3 atoms on bare InP(110), by the metal", "Clusters of 3 Nb atoms, by the substrate"], "slab": "The slab was cut from the bulk crystal, with 5 atomic layers and a bare, relaxed back. The lowest 2 are held. Its cell has 60 atoms.", "method": "Plane-wave PAW DFT, with a dipole correction, a 2×2 k-mesh shifted off Γ and 0.03 eV of Gaussian smearing, from which the energies are extrapolated to none. r²SCAN+rVV10 (cutoff 450 eV) chose the structures. PBEsol (420 eV) and rev-vdW-DF2 (420 eV) relaxed those again wherever they give a value, with no wider search. All are on r²SCAN+rVV10's lattice. In the DFT code each final energy had a search for lower electronic states with collinear spins, which doesn't try every magnetic order. There is no spin–orbit, zero-point or thermal term, and no vibrations were calculated. The free atom is in each method's lowest state, which needn't be the real atom's.", "search": "The learned potentials PET-MAD-S v1.6.0 and PET-OMat-S v1.0.0 (with D3) and a third one relaxed 594 random, grown and altered starts, some of them as deep as the lone adatom, and any that split or came within 4.3 Å of its periodic image was dropped. r²SCAN+rVV10 at 450 eV on a 1×1 k-mesh shifted off Γ began to relax 15 of their low structures, and went on with 4, of which 1 had the full settings. A potential also chose some of the relaxations' steps, but every structure here ends on DFT's own forces (at most 0.06 eV/Å, or 0.08 in the other relaxed methods). The lone adatom was relaxed from a structure that another search had found.", "definitions": "On the learned potentials most of this metal's clusters break bonds of this surface, so flat and heaped ones aren't compared. The energies are of the lowest structure that was met by relaxing clusters onto the surface, and include any reaction, so the binding against free atoms is only a lower bound. A positive binding is a gain.", "known_errors": "This method missed our own marks against measurements. In r²SCAN+rVV10, dimers' binding on metals had a median error of 47% (0.09 eV; always guessing the measured median gives 34%), too strong in 6 of 14, with the right sign in 10 of 11 changes over 0.1 eV. Lone atoms' binding, nearly all on metals, had a median error of 26% (0.53 eV; always guessing the measured median gives 15%), too strong in 21 of 26, with the right sign in 48 of 62 changes over 0.1 eV. Whether the flat cluster of six is the lower gave the observed wetting in 50 of 59 pairs, and wrongly said 'wets' in 9 and 'does not wet' in 0, while guessing that metals alone are wetted gets 50. No nitride, silica or passivated face was among these. A search of twice the effort from another seed, on 5 random pairs of this sort, ended over 0.1 eV lower for 3 of 10 structures and as much higher for 1 (by at most 0.6 eV, or 4% of that one's binding against free atoms).", "doubts": ["Some of these results are doubtful; see the notes after them."], "energies_eV": {"binding per atom, against lone adatoms": {"r²SCAN+rVV10": 0.4, "PBEsol": 0.65, "rev-vdW-DF2": 0.39}, "energy per atom over the bulk metal": {"r²SCAN+rVV10": 0.69, "PBEsol": 0.57, "rev-vdW-DF2": 0.57}, "binding per atom, against free atoms": {"r²SCAN+rVV10": 6.06, "PBEsol": 7.13, "rev-vdW-DF2": 6.77}}, "agreement_on_the_sign": {"binding per atom, against lone adatoms": "all 3 methods agree"}, "structures_in_r²SCAN+rVV10": {"surface_cell_ang": [[12.49, 0.0], [0.0, 11.77]], "lowest": {"shape": "planar", "distances_between_neighbours_ang": [2.79, 3.04], "each_atom's_nearest_in_the_slab_ang": ["P 2.44, P 2.50, P 2.50, P 2.56", "P 2.37, P 2.46, P 2.48, P 2.48", "P 2.48, P 2.49, P 2.52, In 2.76, In 2.81"], "heights_over_the_clean_slab's_highest_atom_but_H_ang": [-2.38, -2.39, -0.44], "slab_bonds_parted": {"In–P": 5}, "largest_move_of_a_slab_atom_but_H_ang": 4.8, "bader_charge_e": 3.29, "atoms'_Hirshfeld_moments_muB": [0.4, 0.1, 0.0], "moment_of_the_cell_muB": 1.0, "highest_filled_and_lowest_empty_level_on_the_mesh_from_the_vacuum_eV": [-4.42, -4.02], "binding_within_the_cluster_lifted_off_and_frozen_eV": 3.8, "binding_of_that_frozen_cluster_to_the_slab_eV": 14.39, "distance_to_its_periodic_image_ang": 8.7, "atoms_from_its_middle_ang": ["Nb 0.52 1.91 -0.64", "Nb 0.72 -1.12 -0.65", "Nb -1.24 -0.79 1.30"], "nearest_slab_atoms_ang": ["P -1.23 0.16 -1.04", "P 0.53 3.30 1.36", "P 2.57 0.49 -0.46", "P 0.61 -2.45 -2.74", "P 0.47 -2.59 1.33", "P -3.31 -2.11 1.70", "P 0.63 3.55 -2.60", "In 1.01 0.27 2.49", "In -1.82 1.94 1.62", "In -1.63 2.14 -2.71", "In -3.58 -0.89 -0.61", "In 2.79 2.06 -2.64", "In 0.58 5.14 -0.43"]}}, "lone_adatom": {"binding_against_the_free_atom_eV": {"r²SCAN+rVV10": 5.67, "PBEsol": 6.48, "rev-vdW-DF2": 6.38}, "in_r²SCAN+rVV10": {"each_atom's_nearest_in_the_slab_ang": ["P 2.31, P 2.47, P 2.47, P 2.48"], "heights_over_the_clean_slab's_highest_atom_but_H_ang": [-2.35], "slab_bonds_parted": {"In–P": 6}, "largest_move_of_a_slab_atom_but_H_ang": 3.98, "bader_charge_e": 1.42, "atoms'_Hirshfeld_moments_muB": [0.8], "moment_of_the_cell_muB": 1.0, "highest_filled_and_lowest_empty_level_on_the_mesh_from_the_vacuum_eV": [-4.5, -4.12]}}, "free_atom's_unpaired_electrons": {"r²SCAN+rVV10": 5.0, "PBEsol": 5.0, "rev-vdW-DF2": 5.0, "HSE06+D3(BJ)": 5.0}, "bulk_metal_cohesive_energy_eV": {"r²SCAN+rVV10": 6.76, "PBEsol": 7.7, "rev-vdW-DF2": 7.34}, "clean_slab_in_r²SCAN+rVV10": {"band_edges_from_the_vacuum_on_a_2x2_mesh_through_Gamma_eV": [-5.41, -4.07]}, "other_runs": "Those of the lone adatom, the clean slab and the other references are in this pair's record of two atoms, and each smaller cluster's in its own.", "notes_on_the_results": {"doubts": ["Under the lone adatom, a slab atom over 4.5 Å away moved by 3.2 Å, so its energy may include a change of the surface itself.", "The lone adatom lies 2.4 Å below the slab's highest atom but H, and so in the surface or a hollow of it.", "An atom of the lowest cluster of 2 lies 2.6 Å below the slab's highest atom but H, and so in the surface or a hollow of it.", "An atom of the lowest cluster lies 2.4 Å below the slab's highest atom but H, and so in the surface or a hollow of it.", "On the learned potentials, bonds of the slab parted under 72% of the clusters of four that were let down on it. Such structures are many, so a lower one may well have been missed, for the lone adatom too.", "The program questioned the state or energy of the free atom in PBEsol (fractionally_occupied_shell) and the free atom in rev-vdW-DF2 (fractionally_occupied_shell)."]}, "run_times": ["relaxations with a learned potential, and not DFT, 2 runs (63 atoms): 10 to 19 s each on one shared H100.", "search for a cluster's structures on the learned potential PET-MAD-S v1.6.0 (63 atoms): 666 s on 8 vCPUs (Intel Xeon).", "search for a cluster's structures on the learned potential PET-OMat-S v1.0.0 (63 atoms): 428 s on 8 vCPUs (Intel Xeon).", "r²SCAN+rVV10 points of a first look at a cluster, in the DFT code, 2 runs (63 atoms): 13 s each on one H100.", "r²SCAN+rVV10 points of a first look at a cluster (first steps chosen on PET-MAD-S v1.6.0, corrected to them), in the DFT code, 8 runs (63 atoms): 21 to 32 s each on one H100.", "r²SCAN+rVV10 points of a first look at a cluster (first steps chosen on PET-OMat-S v1.0.0, corrected to them), in the DFT code, 5 runs (63 atoms): 19 to 30 s each on one H100.", "r²SCAN+rVV10 points that relax a cluster (first steps chosen on PET-OMat-S v1.0.0, corrected to them), in the DFT code (63 atoms): 19 s on one H100.", "r²SCAN+rVV10 points that relax a cluster (first steps chosen on PET-MAD-S v1.6.0, corrected to them), in the DFT code, 3 runs (63 atoms): 19 to 38 s each on one H100.", "r²SCAN+rVV10 points that relax a cluster, with the search for lower states (first steps chosen on PET-MAD-S v1.6.0, corrected to them), in the DFT code (63 atoms): 45 s on one H100.", "search for a cluster's structures at the lone adatom's depth, on the learned potential PET-MAD-S v1.6.0, 2 runs (63 atoms): 113 to 160 s each on 16 vCPUs (AMD EPYC, Intel Xeon).", "search for a cluster's structures at the lone adatom's depth, on the learned potential PET-OMat-S v1.0.0, 2 runs (63 atoms): 80 to 99 s each on 16 vCPUs (Intel Xeon).", "PBEsol points that relax a cluster, with the search for lower states (first steps chosen on PET-MAD-S v1.6.0, corrected to them), in the DFT code (63 atoms): 25 s on one H100.", "rev-vdW-DF2 points that relax a cluster, with the search for lower states (first steps chosen on PET-MAD-S v1.6.0, corrected to them), in the DFT code (63 atoms): 30 s on one H100.", "r²SCAN+rVV10 single points of a cluster lifted off its slab, with the search for lower states, in the DFT code (3 atoms): 21 s on one H100."]}